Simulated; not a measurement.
{"formula": "PtVTe2", "space_group": "P2_1/c", "property": "Bader charges", "method": {"name": "r²SCAN+rVV10, with Bader's analysis of the density", "program": "our DFT code", "known_error": "In our tests on over 100 crystals, our DFT code's and VASP's mean charges of an element differed by 0.01 e in the median, and by about 0.3 e at most, in perchlorates, where our DFT code's match a calculation with all the electrons."}, "notes": ["Sites are numbered by element in the order of the structure's list, and are given only where an element's atoms differ by 0.05 e or more.", "A Bader charge is not an oxidation state: in a salt it's usually smaller, and in an alloy it also counts how the atoms share the space.", "Our own script averages the atoms' charges, and gives any maximum of the density on a bond between two like atoms of a non-metal or metalloid to those atoms.", "Electrons between the atoms, as in an electride, count as an atom's unless the density has a maximum there.", "The values leave out spin–orbit coupling.", "The remaining notes are on the crystal's structure and ground state.", "r²SCAN+rVV10 can give a metal moments that are too large, or that the real one lacks, and can choose the wrong order."], "values": {"mean_charges_e": {"Pt": -0.86, "V": 1.21, "Te": -0.17}, "charges_of_unlike_sites_e": {"Te1": -0.3, "Te2": -0.05}, "mean_basin_volumes_Å3": {"Pt": 20.7, "V": 11.0, "Te": 31.6}}, "structure": {"cell": {"a": 8.288, "b": 6.38, "c": 7.918, "beta": 114.88}, "sites": [["Pt", "4e", 0.119, 0.1525, 0.0541], ["V", "4e", 0.0345, 0.529, 0.8206], ["Te", "4e", 0.221, 0.7255, 0.1571], ["Te", "4e", 0.3289, 0.2276, 0.4039]], "relaxed_in": "r²SCAN+rVV10", "starting_structure": "a guess, made by putting other elements into a known structure and scaling its cell"}, "ground_state": {"method": "r²SCAN+rVV10", "program": "our DFT code", "energy_above_hull_meV_per_atom": 155, "magnetic_order": "antiferromagnetic"}, "run_times": {"this_property": ["Our DFT code, r²SCAN+rVV10 single point with Bader charges (16 atoms, 256 k-points, spin-polarised): 3.7 min on 16 vCPUs (Intel Xeon)."]}}